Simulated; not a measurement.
{"series": "Clusters of 2 atoms on Ti(0001)", "what_changes": "the metal", "about": "These values are gathered from the members' own records, and the series may have further members that aren't given here. A pair of members is compared in the methods that have both. The methods disagree on it if two put it in opposite orders, each by more than any stated margin, and it's otherwise too close to tell if one is within that margin. Signs are counted likewise. A percentage is null where the mean size is within the margin. Agreement between methods doesn't show that they're right.", "quantities": [{"quantity": "binding per atom, against lone adatoms, in eV", "methods_and_checks": ["Slab DFT in our DFT code, on the lowest flat and heaped clusters that a search with learned potentials and DFT found. Each semilocal method relaxed those, and any hybrid's or VASP's values are single points. A positive binding is a gain. One that breaks or much stretches a bond of the slab counts as reacted, and is used only where no other was found, or where most clusters react. A cluster is heaped if an atom sits on top of others, or stands over 1.2 Å above one and clearly further from the slab, so an upright one counts. Any other is called flat, and can be tilted, puckered or even three-dimensional. Either may be a saddle. This method missed our own marks against measurements. In r²SCAN+rVV10, dimers' binding on metals had a median error of 47% (0.09 eV; always guessing the measured median gives 34%), too strong in 6 of 14, with the right sign in 10 of 11 changes over 0.1 eV. Lone atoms' binding, nearly all on metals, had a median error of 26% (0.53 eV; always guessing the measured median gives 15%), too strong in 21 of 26, with the right sign in 48 of 62 changes over 0.1 eV. Whether the flat cluster of six is the lower gave the observed wetting in 50 of 59 pairs, and wrongly said 'wets' in 9 and 'does not wet' in 0, while guessing that metals alone are wetted gets 50. No nitride, silica or passivated face was among these. The search can miss a form's lowest cluster, and the slab, its mesh or a sheet's cell can be too small. A search of twice the effort from another seed, on 25 random pairs whose surface mostly stays intact, ended over 0.1 eV lower for 8 of 129 structures and as much higher for 1 (by at most 1.2 eV, or 11% of that one's binding against free atoms). It found 6 forms that the first hadn't, and missed 3. With a denser mesh (and a metal one layer thicker) or a wider sheet, the binding per atom of 12 clusters of four against free atoms moved by at most 0.09 eV (2%). Heaped less flat moved by at most 0.11 eV (10% of its mean size), but for one case whose new search missed the lowest heap, by 2.0 eV."], "members": [{"member": "Ag", "note": "Its own record lists doubts.", "PBEsol": 0.04, "r²SCAN+rVV10": 0.13, "RPBE": 0.05}, {"member": "Al", "note": "Its own record lists doubts.", "PBEsol": 0.13, "r²SCAN+rVV10": 0.17, "RPBE": 0.08}, {"member": "Au", "note": "Its own record lists doubts.", "PBEsol": -0.03, "r²SCAN+rVV10": 0.06, "RPBE": -0.02}, {"member": "Bi", "note": "Its own record lists doubts.", "PBEsol": 0.05, "RPBE": 0.02}, {"member": "Co", "note": "Its own record lists doubts.", "PBEsol": -0.02, "r²SCAN+rVV10": 0.23, "RPBE": 0.01}, {"member": "Cu", "note": "Its own record lists doubts.", "PBEsol": 0.12, "r²SCAN+rVV10": 0.25, "RPBE": 0.12}, {"member": "Fe", "note": "Its own record lists doubts.", "PBEsol": -0.05, "r²SCAN+rVV10": 0.21, "RPBE": 0.06}, {"member": "Ir", "note": "Its own record lists doubts.", "PBEsol": -0.12, "r²SCAN+rVV10": 0.07}, {"member": "Mg", "note": "Its own record lists doubts.", "PBEsol": -0.02, "RPBE": -0.02}, {"member": "Mn", "note": "In r²SCAN+rVV10 its lone adatom is another, from a wider search. Its own record lists doubts.", "PBEsol": 0.11, "r²SCAN+rVV10": 0.07, "RPBE": 0.1}, {"member": "Mo", "note": "Its own record lists doubts.", "PBEsol": 0.29, "r²SCAN+rVV10": 0.44, "RPBE": 0.38}, {"member": "Nb", "note": "Its own record lists doubts.", "PBEsol": 0.54, "r²SCAN+rVV10": 0.35, "RPBE": 0.49}, {"member": "Ni", "note": "Its own record lists doubts.", "PBEsol": 0.05, "r²SCAN+rVV10": 0.18, "RPBE": 0.07}, {"member": "Pd", "note": "Its own record lists doubts.", "PBEsol": 0.0, "r²SCAN+rVV10": 0.12, "RPBE": 0.03}, {"member": "Pt", "note": "Its own record lists doubts.", "PBEsol": -0.07, "r²SCAN+rVV10": 0.1, "RPBE": -0.05}, {"member": "Re", "note": "Its own record lists doubts.", "PBEsol": 0.12, "r²SCAN+rVV10": 0.22, "RPBE": 0.09}, {"member": "Rh", "note": "Its own record lists doubts.", "PBEsol": -0.06, "r²SCAN+rVV10": 0.17, "RPBE": -0.02}, {"member": "Ru", "note": "Its own record lists doubts.", "PBEsol": -0.08, "r²SCAN+rVV10": 0.11, "RPBE": -0.07}, {"member": "Sb", "note": "Its own record lists doubts.", "PBEsol": -0.01, "r²SCAN+rVV10": -0.08, "RPBE": -0.04}, {"member": "Sn", "note": "Its own record lists doubts.", "PBEsol": 0.09, "r²SCAN+rVV10": 0.12, "RPBE": 0.04}, {"member": "Ta", "note": "In r²SCAN+rVV10 its lone adatom is another, from a wider search. Its own record lists doubts.", "PBEsol": 0.62, "r²SCAN+rVV10": 0.38, "RPBE": 0.47}, {"member": "Ti", "note": "Its own record lists doubts.", "PBEsol": 0.14, "r²SCAN+rVV10": 0.01, "RPBE": 0.13}, {"member": "W", "note": "Its own record lists doubts.", "PBEsol": 0.51, "r²SCAN+rVV10": 0.54, "RPBE": 0.45}, {"member": "Zn", "note": "Its own record lists doubts.", "PBEsol": 0.04, "r²SCAN+rVV10": 0.09, "RPBE": 0.02}], "agreement": {"margin": 0.04, "RPBE against PBEsol": {"on_each_member's_sign": {"agree": 12, "disagree": 1, "too_close_to_tell": 10}, "on_each_pair's_order": {"agree": 169, "disagree": 0, "too_close_to_tell": 84}, "mean_difference": -0.00522, "mean_absolute_difference_as_percent_of_the_mean_size": 27.0, "mean_absolute_difference_in_changes_between_members_as_percent_of_their_mean_size": 28.4}, "r²SCAN+rVV10 against PBEsol": {"on_each_member's_sign": {"agree": 10, "disagree": 5, "too_close_to_tell": 7}, "on_each_pair's_order": {"agree": 120, "disagree": 38, "too_close_to_tell": 73}, "mean_difference": 0.0718, "mean_absolute_difference_as_percent_of_the_mean_size": 90.1, "mean_absolute_difference_in_changes_between_members_as_percent_of_their_mean_size": 71.9}}}, {"quantity": "energy per atom over the bulk metal, in eV", "methods_and_checks": ["Slab DFT in our DFT code, on the lowest flat and heaped clusters that a search with learned potentials and DFT found. Each semilocal method relaxed those, and any hybrid's or VASP's values are single points. A positive binding is a gain. One that breaks or much stretches a bond of the slab counts as reacted, and is used only where no other was found, or where most clusters react. A cluster is heaped if an atom sits on top of others, or stands over 1.2 Å above one and clearly further from the slab, so an upright one counts. Any other is called flat, and can be tilted, puckered or even three-dimensional. Either may be a saddle. This method missed our own marks against measurements. In r²SCAN+rVV10, dimers' binding on metals had a median error of 47% (0.09 eV; always guessing the measured median gives 34%), too strong in 6 of 14, with the right sign in 10 of 11 changes over 0.1 eV. Lone atoms' binding, nearly all on metals, had a median error of 26% (0.53 eV; always guessing the measured median gives 15%), too strong in 21 of 26, with the right sign in 48 of 62 changes over 0.1 eV. Whether the flat cluster of six is the lower gave the observed wetting in 50 of 59 pairs, and wrongly said 'wets' in 9 and 'does not wet' in 0, while guessing that metals alone are wetted gets 50. No nitride, silica or passivated face was among these. The search can miss a form's lowest cluster, and the slab, its mesh or a sheet's cell can be too small. A search of twice the effort from another seed, on 25 random pairs whose surface mostly stays intact, ended over 0.1 eV lower for 8 of 129 structures and as much higher for 1 (by at most 1.2 eV, or 11% of that one's binding against free atoms). It found 6 forms that the first hadn't, and missed 3. With a denser mesh (and a metal one layer thicker) or a wider sheet, the binding per atom of 12 clusters of four against free atoms moved by at most 0.09 eV (2%). Heaped less flat moved by at most 0.11 eV (10% of its mean size), but for one case whose new search missed the lowest heap, by 2.0 eV."], "members": [{"member": "Ag", "note": "Its own record lists doubts.", "PBEsol": -0.24, "r²SCAN+rVV10": 0.02, "RPBE": -0.44}, {"member": "Al", "note": "Its own record lists doubts.", "PBEsol": -0.25, "r²SCAN+rVV10": -0.09, "RPBE": -0.18}, {"member": "Au", "note": "Its own record lists doubts.", "PBEsol": -0.93, "r²SCAN+rVV10": -0.67, "RPBE": -1.16}, {"member": "Co", "note": "Its own record lists doubts.", "PBEsol": 0.06, "r²SCAN+rVV10": 0.51, "RPBE": 0.02}, {"member": "Cu", "note": "Its own record lists doubts.", "PBEsol": 0.08, "r²SCAN+rVV10": 0.27, "RPBE": -0.12}, {"member": "Fe", "note": "Its own record lists doubts.", "PBEsol": 0.44, "r²SCAN+rVV10": 0.76, "RPBE": 0.35}, {"member": "Ir", "note": "Its own record lists doubts.", "PBEsol": -0.75, "r²SCAN+rVV10": -0.53}, {"member": "Mg", "note": "Its own record lists doubts.", "PBEsol": -0.43, "RPBE": -0.28}, {"member": "Mo", "note": "Its own record lists doubts.", "PBEsol": 1.23, "r²SCAN+rVV10": 1.5, "RPBE": 1.08}, {"member": "Nb", "note": "Its own record lists doubts.", "PBEsol": 1.05, "r²SCAN+rVV10": 1.22, "RPBE": 0.93}, {"member": "Ni", "note": "Its own record lists doubts.", "PBEsol": -0.2, "r²SCAN+rVV10": 0.18, "RPBE": -0.32}, {"member": "Pd", "note": "Its own record lists doubts.", "PBEsol": -1.0, "r²SCAN+rVV10": -0.67, "RPBE": -1.17}, {"member": "Pt", "note": "Its own record lists doubts.", "PBEsol": -1.42, "r²SCAN+rVV10": -1.19, "RPBE": -1.69}, {"member": "Re", "note": "Its own record lists doubts.", "PBEsol": 1.2, "r²SCAN+rVV10": 1.53, "RPBE": 1.06}, {"member": "Rh", "note": "Its own record lists doubts.", "PBEsol": -0.93, "r²SCAN+rVV10": -0.7, "RPBE": -1.15}, {"member": "Ru", "note": "Its own record lists doubts.", "PBEsol": -0.12, "r²SCAN+rVV10": 0.11, "RPBE": -0.33}, {"member": "Ta", "note": "In r²SCAN+rVV10 its lone adatom is another, from a wider search. Its own record lists doubts.", "PBEsol": 1.45, "r²SCAN+rVV10": 1.93, "RPBE": 1.49}, {"member": "Ti", "note": "Its own record lists doubts.", "PBEsol": 0.6, "r²SCAN+rVV10": 0.67, "RPBE": 0.58}, {"member": "W", "note": "Its own record lists doubts.", "PBEsol": 1.83, "r²SCAN+rVV10": 2.33, "RPBE": 1.8}, {"member": "Zn", "note": "Its own record lists doubts.", "PBEsol": -0.32, "r²SCAN+rVV10": -0.12, "RPBE": -0.47}], "agreement": {"margin": 0.04, "r²SCAN+rVV10 against PBEsol": {"on_each_member's_sign": {"agree": 16, "disagree": 2, "too_close_to_tell": 1}, "on_each_pair's_order": {"agree": 161, "disagree": 2, "too_close_to_tell": 8}, "mean_difference": 0.278, "mean_absolute_difference_as_percent_of_the_mean_size": 37.4, "mean_absolute_difference_in_changes_between_members_as_percent_of_their_mean_size": 11.9}, "RPBE against PBEsol": {"on_each_member's_sign": {"agree": 17, "disagree": 1, "too_close_to_tell": 1}, "on_each_pair's_order": {"agree": 156, "disagree": 5, "too_close_to_tell": 10}, "mean_difference": -0.111, "mean_absolute_difference_as_percent_of_the_mean_size": 19.0, "mean_absolute_difference_in_changes_between_members_as_percent_of_their_mean_size": 12.1}}}, {"quantity": "heaped less flat, for the whole cluster (positive if flat is lower), in eV", "methods_and_checks": ["Slab DFT in our DFT code, on the lowest flat and heaped clusters that a search with learned potentials and DFT found. Each semilocal method relaxed those, and any hybrid's or VASP's values are single points. A positive binding is a gain. One that breaks or much stretches a bond of the slab counts as reacted, and is used only where no other was found, or where most clusters react. A cluster is heaped if an atom sits on top of others, or stands over 1.2 Å above one and clearly further from the slab, so an upright one counts. Any other is called flat, and can be tilted, puckered or even three-dimensional. Either may be a saddle. This method missed our own marks against measurements. In r²SCAN+rVV10, dimers' binding on metals had a median error of 47% (0.09 eV; always guessing the measured median gives 34%), too strong in 6 of 14, with the right sign in 10 of 11 changes over 0.1 eV. Lone atoms' binding, nearly all on metals, had a median error of 26% (0.53 eV; always guessing the measured median gives 15%), too strong in 21 of 26, with the right sign in 48 of 62 changes over 0.1 eV. Whether the flat cluster of six is the lower gave the observed wetting in 50 of 59 pairs, and wrongly said 'wets' in 9 and 'does not wet' in 0, while guessing that metals alone are wetted gets 50. No nitride, silica or passivated face was among these. The search can miss a form's lowest cluster, and the slab, its mesh or a sheet's cell can be too small. A search of twice the effort from another seed, on 25 random pairs whose surface mostly stays intact, ended over 0.1 eV lower for 8 of 129 structures and as much higher for 1 (by at most 1.2 eV, or 11% of that one's binding against free atoms). It found 6 forms that the first hadn't, and missed 3. With a denser mesh (and a metal one layer thicker) or a wider sheet, the binding per atom of 12 clusters of four against free atoms moved by at most 0.09 eV (2%). Heaped less flat moved by at most 0.11 eV (10% of its mean size), but for one case whose new search missed the lowest heap, by 2.0 eV."], "members": [{"member": "Sb", "note": "Its own record lists doubts.", "PBEsol": 3.71, "RPBE": 3.23}, {"member": "Sn", "note": "Its own record lists doubts.", "PBEsol": 2.72, "r²SCAN+rVV10": 2.54, "RPBE": 2.33}, {"member": "Zn", "note": "Its own record lists doubts.", "PBEsol": 1.38, "r²SCAN+rVV10": 1.28, "RPBE": 0.96}], "agreement": {"margin": 0.05, "all methods": {"on_each_member's_sign": {"agree": 3, "disagree": 0}, "on_each_pair's_order": {"agree": 3, "disagree": 0}}, "RPBE against PBEsol": {"on_each_member's_sign": {"agree": 3, "disagree": 0}, "on_each_pair's_order": {"agree": 3, "disagree": 0}, "mean_difference": -0.43, "mean_absolute_difference_as_percent_of_the_mean_size": 16.5, "mean_absolute_difference_in_changes_between_members_as_percent_of_their_mean_size": 3.9}, "r²SCAN+rVV10 against PBEsol": {"on_each_member's_sign": {"agree": 2, "disagree": 0}, "on_each_pair's_order": {"agree": 1, "disagree": 0}, "mean_difference": -0.14, "mean_absolute_difference_as_percent_of_the_mean_size": 6.8, "mean_absolute_difference_in_changes_between_members_as_percent_of_their_mean_size": 6.0}}}]}